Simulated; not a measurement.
{"formula": "ScZrIr6", "space_group": "P4/mmm", "property": "plasma frequency and Fermi velocity", "method": {"name": "r²SCAN", "program": "The DFT code and BoltzTraP2 26.3.1", "known_error": "In our tests on 28 metals, its plasma frequencies missed the measured ones by 13% in the median and were mostly too high, most of all in the magnets Fe and FeSn, at 1.7 and 2.6 times the measured."}, "notes": ["BoltzTraP2 interpolated the bands from 6912 irreducible k-points. The sums over the Fermi surface are at 300 K, without spin–orbit coupling. The plasma frequency is Drude's, unscreened. All electrons are taken to have one mean free path λ, which isn't calculated. Correlations that make electrons heavier are left out."], "structure": {"cell": {"a": 3.941, "c": 7.861}, "sites": [["Sc", "1a", 0, 0, 0], ["Zr", "1b", 0, 0, 0.5], ["Ir", "1c", 0.5, 0.5, 0], ["Ir", "1d", 0.5, 0.5, 0.5], ["Ir", "4i", 0, 0.5, 0.2482]], "relaxed_in": "r²SCAN", "starting_structure": "a guess, made by putting other elements into another crystal's structure, and relaxing or resizing it with learned potentials"}, "values": {"plasma_frequency_eV": 5.72, "rms_fermi_velocity_1e5_m_per_s": 4.27, "resistivity_times_mean_free_path_1e-16_ohm_m2": 7.56, "lowest_plasma_frequency_eV": 5.29, "highest_plasma_frequency_eV": 5.92, "resistivity_times_mean_free_path_along_best_axis_1e-16_ohm_m2": 7.14, "resistivity_times_mean_free_path_along_worst_axis_1e-16_ohm_m2": 8.59}, "ground_state": {"method": "r²SCAN", "program": "dft", "energy_above_hull_meV_per_atom": 9, "magnetic_order": "none"}, "notes_on_the_results": {"notes": ["The plasma frequency is 5.92 eV in the ab plane and 5.29 along c, with a root mean square of 5.72. On their own k-mesh, these sums have 1.05 states per eV and atom at the Fermi level.", "The resistivity times λ is 7.14 × 10⁻¹⁶ Ω m² in the ab plane and 8.59 along c, with a harmonic mean of 7.56."]}, "run_times": {"this_property": ["r²SCAN single point with band energies, 2 runs (8 atoms, 384 k-points): 10 s (bands at 72 k-points) and 23 s (bands at 168 k-points) on 4 vCPUs (AMD EPYC).", "r²SCAN single point with band energies, 16 runs (8 atoms, 384 k-points): from 10 s (bands at 320 k-points) to 31 s (bands at 1,014 k-points) on 16 vCPUs (AMD EPYC), summing to 4.6 min.", "BoltzTraP2, band interpolation and Boltzmann transport, 5 runs (8 atoms): from 8 s (11 bands, 72 irreducible k-points) to 71 s (11 bands, 2,601 irreducible k-points) on 4 vCPUs (AMD EPYC), summing to 1.8 min.", "BoltzTraP2, band interpolation and Boltzmann transport (8 atoms, 10 bands, 6,912 irreducible k-points): 3.9 min on 32 vCPUs (Intel Xeon).", "Together these used 3.5 vCPU-hours."]}}